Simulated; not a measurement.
{"series": "The ideal strength of wurtzite crystals in shear on (1 1 -2 2) along [1 1 -2 -3]", "what_changes": "the crystal", "about": "These values are gathered from the members' own records, and the series may have further members that aren't given here. A pair of members is compared in the methods that have both. The methods disagree on it if two put it in opposite orders, each by more than any stated margin, and it's otherwise too close to tell if one is within that margin. Signs are counted likewise. A percentage is null where the mean size is within the margin. Agreement between methods doesn't show that they're right.", "quantities": [{"quantity": "the peak stress, in GPa", "methods_and_checks": ["The ideal strength is the first peak of the true stress against the engineering strain, along a path that keeps the cell's periodicity and the symmetry that the load leaves. It is an upper bound for a crystal with no defects, and real ones usually fail far below it. Each functional followed its own path in VASP 6.6.1 (a patched build), but any value of HSE06's is an estimate from a single point. On the cases calculated so far, the main method missed its check against published measurements, most of them taken from abstracts or at second hand: a crystal's lowest limit in shear differed from the stress at an indenter's first pop-in by 38% (1.9 GPa) at the median of 22 crystals, and was the higher in 12, and the order was right in 83% of the pairs whose measurements differ by over 30%."], "members": [{"member": "wurtzite AlN", "r2SCAN": 13.8, "PBEsol": 11.7, "RPBE": 13.1, "HSE06": 13.7}, {"member": "wurtzite ZnO", "r2SCAN": 5.69, "PBEsol": 5.82, "RPBE": 6.33, "HSE06": 6.29}, {"member": "wurtzite GaN", "r2SCAN": 22.3, "PBEsol": 20.9, "RPBE": 20.1, "HSE06": 22.4}], "agreement": {"margin": 0.2, "all methods": {"on_each_member's_sign": {"agree": 3, "disagree": 0}, "on_each_pair's_order": {"agree": 3, "disagree": 0}}, "PBEsol against r2SCAN": {"on_each_member's_sign": {"agree": 3, "disagree": 0}, "on_each_pair's_order": {"agree": 3, "disagree": 0}, "mean_difference": -1.12, "mean_absolute_difference_as_percent_of_the_mean_size": 8.7, "mean_absolute_difference_in_changes_between_members_as_percent_of_their_mean_size": 13.4}, "RPBE against r2SCAN": {"on_each_member's_sign": {"agree": 3, "disagree": 0}, "on_each_pair's_order": {"agree": 3, "disagree": 0}, "mean_difference": -0.753, "mean_absolute_difference_as_percent_of_the_mean_size": 8.5, "mean_absolute_difference_in_changes_between_members_as_percent_of_their_mean_size": 17.1}, "HSE06 against r2SCAN": {"on_each_member's_sign": {"agree": 3, "disagree": 0}, "on_each_pair's_order": {"agree": 3, "disagree": 0}, "mean_difference": 0.2, "mean_absolute_difference_as_percent_of_the_mean_size": 1.9, "mean_absolute_difference_in_changes_between_members_as_percent_of_their_mean_size": 4.2}}}, {"quantity": "the strain at the peak, in per cent", "methods_and_checks": ["The ideal strength is the first peak of the true stress against the engineering strain, along a path that keeps the cell's periodicity and the symmetry that the load leaves. It is an upper bound for a crystal with no defects, and real ones usually fail far below it. Each functional followed its own path in VASP 6.6.1 (a patched build), but any value of HSE06's is an estimate from a single point. On the cases calculated so far, the main method missed its check against published measurements, most of them taken from abstracts or at second hand: a crystal's lowest limit in shear differed from the stress at an indenter's first pop-in by 38% (1.9 GPa) at the median of 22 crystals, and was the higher in 12, and the order was right in 83% of the pairs whose measurements differ by over 30%."], "members": [{"member": "wurtzite AlN", "r2SCAN": 14.0, "PBEsol": 14.0, "RPBE": 14.7}, {"member": "wurtzite ZnO", "r2SCAN": 15.9, "PBEsol": 16.4, "RPBE": 17.5}, {"member": "wurtzite GaN", "r2SCAN": 23.2, "PBEsol": 23.2, "RPBE": 24.5}], "agreement": {"margin": 2.0, "all methods": {"on_each_member's_sign": {"agree": 3, "disagree": 0}, "on_each_pair's_order": {"agree": 2, "disagree": 0, "too_close_to_tell": 1}}, "PBEsol against r2SCAN": {"on_each_member's_sign": {"agree": 3, "disagree": 0}, "on_each_pair's_order": {"agree": 2, "disagree": 0, "too_close_to_tell": 1}, "mean_difference": 0.167, "mean_absolute_difference_as_percent_of_the_mean_size": 0.9, "mean_absolute_difference_in_changes_between_members_as_percent_of_their_mean_size": 5.4}, "RPBE against r2SCAN": {"on_each_member's_sign": {"agree": 3, "disagree": 0}, "on_each_pair's_order": {"agree": 2, "disagree": 0, "too_close_to_tell": 1}, "mean_difference": 1.2, "mean_absolute_difference_as_percent_of_the_mean_size": 6.8, "mean_absolute_difference_in_changes_between_members_as_percent_of_their_mean_size": 9.8}}}]}